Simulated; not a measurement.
{"formula": "CaMg5", "space_group": "P6/mmm", "property": "plasma frequency and Fermi velocity", "method": {"name": "r²SCAN", "program": "The DFT code and BoltzTraP2 26.3.1", "known_error": "In our tests on 28 metals, its plasma frequencies missed the measured ones by 13% in the median and were mostly too high, most of all in the magnets Fe and FeSn, at 1.7 and 2.6 times the measured."}, "notes": ["BoltzTraP2 interpolated the bands from 728 irreducible k-points. The sums over the Fermi surface are at 300 K, without spin–orbit coupling. The plasma frequency is Drude's, unscreened. All electrons are taken to have one mean free path λ, which isn't calculated. Correlations that make electrons heavier are left out."], "values": {"plasma_frequency_eV": 5.15, "rms_fermi_velocity_1e5_m_per_s": 7.04, "resistivity_times_mean_free_path_1e-16_ohm_m2": 14.2, "lowest_plasma_frequency_eV": 4.97, "highest_plasma_frequency_eV": 5.49, "resistivity_times_mean_free_path_along_best_axis_1e-16_ohm_m2": 13.1, "resistivity_times_mean_free_path_along_worst_axis_1e-16_ohm_m2": 14.9}, "structure": {"cell": {"a": 6.069, "c": 4.996}, "sites": [["Ca", "1a", 0, 0, 0], ["Mg", "2c", "1/3", "2/3", 0], ["Mg", "3g", 0.5, 0, 0.5]], "relaxed_in": "r²SCAN", "starting_structure": "a guess, made by putting other elements into another crystal's structure, and relaxing or resizing it with learned potentials"}, "ground_state": {"method": "r²SCAN", "program": "dft", "energy_above_hull_meV_per_atom": 45, "magnetic_order": "none"}, "notes_on_the_results": {"notes": ["The plasma frequency is 4.97 eV in the ab plane and 5.49 along c, with a root mean square of 5.15. On their own k-mesh, these sums have 0.54 states per eV and atom at the Fermi level.", "The resistivity times λ is 14.9 × 10⁻¹⁶ Ω m² in the ab plane and 13.1 along c, with a harmonic mean of 14.2."]}, "run_times": {"this_property": ["r²SCAN single point with band energies, 2 runs (6 atoms, 392 k-points): 8 s (bands at 60 k-points) and 8 s (bands at 112 k-points) on 4 vCPUs (AMD EPYC).", "r²SCAN single point with band energies, 5 runs (6 atoms, 392 k-points): from 7 s to 10 s (both of those: bands at 320 k-points) on 16 vCPUs, summing to 42 s.", "BoltzTraP2, band interpolation and Boltzmann transport, 4 runs (6 atoms, 5 bands): from 10 s (60 irreducible k-points) to 14 s (728 irreducible k-points) on 4 vCPUs (Intel Xeon), summing to 46 s.", "Together these used 15 vCPU-minutes."]}}